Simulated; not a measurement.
{"series": "Thermal ALD from Ir(Me-amd)(CO)2 and Si2H6", "what_changes": "the film or its face", "about": "These values are gathered from the members' own records, and the series may have further members that aren't given here. A pair of members is compared in the methods that have both. The methods disagree on it if two put it in opposite orders, each by more than any stated margin, and it's otherwise too close to tell if one is within that margin. Signs are counted likewise. A percentage is null where the mean size is within the margin. Agreement between methods doesn't show that they're right.", "quantities": [{"quantity": "the lowest temperature at which the precursor by itself goes on depositing its metal, or a carbide, nitride, oxide or phosphide of it, in K", "methods_and_checks": ["Our own mean-field simulations of thermal ALD on one face of the film, every 25 °C from 50 to 650 °C, with rate constants from plane-wave DFT: rev-vdW-DF2's structures and vibrations, and each functional's single points. Doses are 10 Pa of the precursor for 2 s and 100 Pa of each co-reactant for 10 s. optB88-vdW is close kin to rev-vdW-DF2, and RPBE has no dispersion, which can give a molecule a false barrier to landing. The model has only the film's own surface and buries free carbon only where a quantity says so, so it can miss the decomposition that ends a real window. It assumes that by-products never return, so that an uphill cycle can run, that a dose of Si or B limits itself, and that just one layer of a compound film can react in a cycle, and mixes freely. It also assumes that H and a co-reactant's own species don't crowd the precursor's, though in DFT's layers they do. Many windows rest on that, so a note gives rev-vdW-DF2's value with shared crowding where it differs. Each cycle has its own list of steps, whose choice can change a carbon-bearing precursor's growth hundreds of times, and decide whether there is any. A full layer can jam, since a step's products need their whole size in it, which can give a false lack of growth. Growth can be very sensitive to those sizes: making one residue 7% smaller cut one cycle's a hundredfold, and giving fragments that differ only in H their own sizes, in place of one, moved some onsets by over 200 K, in several functionals alike. Growth counts as the film's where it's near its composition, the precursor doesn't go on depositing with its residues, and no one foreign solid stays favoured, with over one atom a nm² of its foreign elements on the face, through all the doses (in unlimited growth, the precursor's) of the last cycle, or of most of the last ones where they swing. One usually is after some dose, so a real film may be impure. Growth doesn't count as self-limited where a longer dose of the precursor, or of a co-reactant with Al or Zn, was found to raise the deposit steeply, to several layers. All four functionals put every checked deposition from a halide, a carbonyl or RuO4 too far uphill, by about half of its enthalpy's mean size, so a lack of growth, or etching, may be false even where they agree. This model missed our pass mark against published processes (70% of each outcome right, and temperatures within 50 K, better than guessing their median and 75% in order). So did an earlier version, whose cases guided its changes. It ran at its own doses, on flat faces, and is fitted to no case, but wasn't built blind to any. Growth counted, self-limited or not, at any temperature that the paper tried, unless one foreign solid stayed favoured. The figures are rev-vdW-DF2's. Its new cases are too few for a pass. Of 6 processes that grew the metal, it grew it in 3, but all of those are just old cases with one more dose. In 6 that grew an oxide or a nitride, it grew no metal, but nothing else either. For 7 precursors, its temperatures of decomposition were a mean 219 K from the published ones (42% of the absolute temperature; +162 K with its sign), or 120 K (23%; +40 K) if their carbon can become graphite, against 85 K for guessing their median. Many of the published ones are only upper bounds, and one is disputed. On the old cases, which are no test of the changes, it grew the metal in 19 of the 24 that did (RPBE in 4, and rev-vdW-DF2 in 2 if every adsorbate crowds every other), and wrongly in 3 of the 11 that didn't. It was off by 78 K (16%; +58 K) in 18 lowest reported temperatures of growth, against 47 K for guessing, and by 267 K (50%; +255 K) in 8 of decomposition, or 126 K (24%; +37 K) with graphite, against 86 K. Temperatures outside 50 to 650 °C count as those ends, and without graphite 9 of the 15 precursors didn't decompose below 650 °C. Most of the processes that grew the metal burn the ligands of Ru, Rh or Ir, and none confirms the model's growth from a chloride, or of a silicide or an aluminide. The model also missed our pass mark on published processes for Co, Cu, Ni, Pt, W and four nitrides, with no silicide or aluminide among them. They were listed beforehand, but the model was then changed after runs on closely related cycles, and a few weren't calculated. In rev-vdW-DF2 it grew the metal in 13 of 15 that did (7 if every adsorbate crowds every other, and 4 in RPBE), though two of those were only a Cu precursor's own decomposition. The count stayed at 13 until more of nitrogen's steps were added, which made it 14, but that came after these results had been seen, so the gain is no test. It grew the metal in just 2 of 12 more that had been set aside as poorer tests. It grew a conducting nitride in 2 of 10 that did, and only from 450 °C. Of 28 that gave an oxide, another nitride or nothing, it wrongly grew the conductor in 11 (4 with that crowding), and nothing in 14. With O₂ or O₃ as the only co-reactant, all 12 processes of Co, Cu, Ni and W really gave oxides, but it gave the metal in 7. It was off by a mean 122 K (23% of the absolute temperature; +89 K with its sign) in 11 lowest reported temperatures of growth, most of all on the nitrides, against 79 K for guessing their median. In 11 temperatures of decomposition, many only bounds and none on Cu or Ni, it was off by 264 K (51%; +264 K), or 135 K (26%; +84 K) with graphite, against 66 K. Those figures count as 650 °C the 2 that didn't grow below that, and the 7 that didn't decompose (1 with graphite)."], "members": [{"member": "Ir(111)", "note": "With shared crowding, 398 K. The precursor's carbon has no sink in the model's main runs, so any that stays shuts the face, and limits the growth by assumption. A lack of deposition by the precursor alone, or a window's upper end, is therefore no sign that it's stable. In the other limit, if its carbon can also become graphite with no barrier, which may be too easy, the precursor alone first goes on depositing at 175 °C in rev-vdW-DF2. Only bare C atoms and chains become graphite, so any other fragments can jam the face, and delay that by over 100 K.", "rev-vdW-DF2": 523.0, "r²SCAN+rVV10": 548.0, "optB88-vdW": 448.0, "RPBE": 473.0}, {"member": "IrSi(011)", "note": "Any metal from the precursor by itself grows at this compound face's rates, though it would soon cover the face, so such growth may be false. As the precursor lands, a ligand already lets go of much of its hold on the metal, so its binding includes that, and its first barriers aren't those of the whole molecule. Whether a search finds such a form is partly chance, and can make similar precursors' binding differ by over 2 eV. The precursor's carbon has no sink in the model's main runs, so any that stays shuts the face, and limits the growth by assumption. A lack of deposition by the precursor alone, or a window's upper end, is therefore no sign that it's stable. In the other limit, if its carbon can also become graphite with no barrier, which may be too easy, the precursor alone first goes on depositing at 225 °C in rev-vdW-DF2. Only bare C atoms and chains become graphite, so any other fragments can jam the face, and delay that by over 100 K.", "rev-vdW-DF2": 498.0, "r²SCAN+rVV10": 573.0, "optB88-vdW": 448.0, "RPBE": 448.0}], "agreement": {"margin": 25.0, "all methods but RPBE": {"on_each_member's_sign": {"agree": 2, "disagree": 0}, "on_each_pair's_order": {"agree": 0, "disagree": 0, "too_close_to_tell": 1}}, "all methods": {"on_each_member's_sign": {"agree": 2, "disagree": 0}, "on_each_pair's_order": {"agree": 0, "disagree": 0, "too_close_to_tell": 1}}, "r²SCAN+rVV10 against rev-vdW-DF2": {"on_each_member's_sign": {"agree": 2, "disagree": 0}, "on_each_pair's_order": {"agree": 0, "disagree": 0, "too_close_to_tell": 1}, "mean_difference": 50.0, "mean_absolute_difference_as_percent_of_the_mean_size": 9.8, "mean_absolute_difference_in_changes_between_members_as_percent_of_their_mean_size": null}, "optB88-vdW against rev-vdW-DF2": {"on_each_member's_sign": {"agree": 2, "disagree": 0}, "on_each_pair's_order": {"agree": 0, "disagree": 0, "too_close_to_tell": 1}, "mean_difference": -62.5, "mean_absolute_difference_as_percent_of_the_mean_size": 12.2, "mean_absolute_difference_in_changes_between_members_as_percent_of_their_mean_size": null}, "RPBE against rev-vdW-DF2": {"on_each_member's_sign": {"agree": 2, "disagree": 0}, "on_each_pair's_order": {"agree": 0, "disagree": 0, "too_close_to_tell": 1}, "mean_difference": -50.0, "mean_absolute_difference_as_percent_of_the_mean_size": 9.8, "mean_absolute_difference_in_changes_between_members_as_percent_of_their_mean_size": null}}}, {"quantity": "the lowest temperature at which one dose of the precursor by itself leaves a C atom a nm² in broken ligands, in K", "methods_and_checks": ["Our own mean-field simulations of thermal ALD on one face of the film, every 25 °C from 50 to 650 °C, with rate constants from plane-wave DFT: rev-vdW-DF2's structures and vibrations, and each functional's single points. Doses are 10 Pa of the precursor for 2 s and 100 Pa of each co-reactant for 10 s. optB88-vdW is close kin to rev-vdW-DF2, and RPBE has no dispersion, which can give a molecule a false barrier to landing. The model has only the film's own surface and buries free carbon only where a quantity says so, so it can miss the decomposition that ends a real window. It assumes that by-products never return, so that an uphill cycle can run, that a dose of Si or B limits itself, and that just one layer of a compound film can react in a cycle, and mixes freely. It also assumes that H and a co-reactant's own species don't crowd the precursor's, though in DFT's layers they do. Many windows rest on that, so a note gives rev-vdW-DF2's value with shared crowding where it differs. Each cycle has its own list of steps, whose choice can change a carbon-bearing precursor's growth hundreds of times, and decide whether there is any. A full layer can jam, since a step's products need their whole size in it, which can give a false lack of growth. Growth can be very sensitive to those sizes: making one residue 7% smaller cut one cycle's a hundredfold, and giving fragments that differ only in H their own sizes, in place of one, moved some onsets by over 200 K, in several functionals alike. Growth counts as the film's where it's near its composition, the precursor doesn't go on depositing with its residues, and no one foreign solid stays favoured, with over one atom a nm² of its foreign elements on the face, through all the doses (in unlimited growth, the precursor's) of the last cycle, or of most of the last ones where they swing. One usually is after some dose, so a real film may be impure. Growth doesn't count as self-limited where a longer dose of the precursor, or of a co-reactant with Al or Zn, was found to raise the deposit steeply, to several layers. All four functionals put every checked deposition from a halide, a carbonyl or RuO4 too far uphill, by about half of its enthalpy's mean size, so a lack of growth, or etching, may be false even where they agree. This model missed our pass mark against published processes (70% of each outcome right, and temperatures within 50 K, better than guessing their median and 75% in order). So did an earlier version, whose cases guided its changes. It ran at its own doses, on flat faces, and is fitted to no case, but wasn't built blind to any. Growth counted, self-limited or not, at any temperature that the paper tried, unless one foreign solid stayed favoured. The figures are rev-vdW-DF2's. Its new cases are too few for a pass. Of 6 processes that grew the metal, it grew it in 3, but all of those are just old cases with one more dose. In 6 that grew an oxide or a nitride, it grew no metal, but nothing else either. For 7 precursors, its temperatures of decomposition were a mean 219 K from the published ones (42% of the absolute temperature; +162 K with its sign), or 120 K (23%; +40 K) if their carbon can become graphite, against 85 K for guessing their median. Many of the published ones are only upper bounds, and one is disputed. On the old cases, which are no test of the changes, it grew the metal in 19 of the 24 that did (RPBE in 4, and rev-vdW-DF2 in 2 if every adsorbate crowds every other), and wrongly in 3 of the 11 that didn't. It was off by 78 K (16%; +58 K) in 18 lowest reported temperatures of growth, against 47 K for guessing, and by 267 K (50%; +255 K) in 8 of decomposition, or 126 K (24%; +37 K) with graphite, against 86 K. Temperatures outside 50 to 650 °C count as those ends, and without graphite 9 of the 15 precursors didn't decompose below 650 °C. Most of the processes that grew the metal burn the ligands of Ru, Rh or Ir, and none confirms the model's growth from a chloride, or of a silicide or an aluminide. The model also missed our pass mark on published processes for Co, Cu, Ni, Pt, W and four nitrides, with no silicide or aluminide among them. They were listed beforehand, but the model was then changed after runs on closely related cycles, and a few weren't calculated. In rev-vdW-DF2 it grew the metal in 13 of 15 that did (7 if every adsorbate crowds every other, and 4 in RPBE), though two of those were only a Cu precursor's own decomposition. The count stayed at 13 until more of nitrogen's steps were added, which made it 14, but that came after these results had been seen, so the gain is no test. It grew the metal in just 2 of 12 more that had been set aside as poorer tests. It grew a conducting nitride in 2 of 10 that did, and only from 450 °C. Of 28 that gave an oxide, another nitride or nothing, it wrongly grew the conductor in 11 (4 with that crowding), and nothing in 14. With O₂ or O₃ as the only co-reactant, all 12 processes of Co, Cu, Ni and W really gave oxides, but it gave the metal in 7. It was off by a mean 122 K (23% of the absolute temperature; +89 K with its sign) in 11 lowest reported temperatures of growth, most of all on the nitrides, against 79 K for guessing their median. In 11 temperatures of decomposition, many only bounds and none on Cu or Ni, it was off by 264 K (51%; +264 K), or 135 K (26%; +84 K) with graphite, against 66 K. Those figures count as 650 °C the 2 that didn't grow below that, and the 7 that didn't decompose (1 with graphite)."], "members": [{"member": "Ir(111)", "note": "Perhaps lower in rev-vdW-DF2, r²SCAN+rVV10 and optB88-vdW. The precursor's carbon has no sink in the model's main runs, so any that stays shuts the face, and limits the growth by assumption. A lack of deposition by the precursor alone, or a window's upper end, is therefore no sign that it's stable. In the other limit, if its carbon can also become graphite with no barrier, which may be too easy, the precursor alone first goes on depositing at 175 °C in rev-vdW-DF2. Only bare C atoms and chains become graphite, so any other fragments can jam the face, and delay that by over 100 K.", "rev-vdW-DF2": 323.0, "r²SCAN+rVV10": 323.0, "optB88-vdW": 323.0, "RPBE": 448.0}, {"member": "IrSi(011)", "note": "Perhaps lower in rev-vdW-DF2, r²SCAN+rVV10 and optB88-vdW. Any metal from the precursor by itself grows at this compound face's rates, though it would soon cover the face, so such growth may be false. As the precursor lands, a ligand already lets go of much of its hold on the metal, so its binding includes that, and its first barriers aren't those of the whole molecule. Whether a search finds such a form is partly chance, and can make similar precursors' binding differ by over 2 eV. The precursor's carbon has no sink in the model's main runs, so any that stays shuts the face, and limits the growth by assumption. A lack of deposition by the precursor alone, or a window's upper end, is therefore no sign that it's stable. In the other limit, if its carbon can also become graphite with no barrier, which may be too easy, the precursor alone first goes on depositing at 225 °C in rev-vdW-DF2. Only bare C atoms and chains become graphite, so any other fragments can jam the face, and delay that by over 100 K.", "rev-vdW-DF2": 323.0, "r²SCAN+rVV10": 323.0, "optB88-vdW": 323.0, "RPBE": 373.0}], "agreement": {"margin": 25.0, "all methods but RPBE": {"on_each_member's_sign": {"agree": 2, "disagree": 0}, "on_each_pair's_order": {"agree": 0, "disagree": 0, "too_close_to_tell": 1}}, "all methods": {"on_each_member's_sign": {"agree": 2, "disagree": 0}, "on_each_pair's_order": {"agree": 0, "disagree": 0, "too_close_to_tell": 1}}, "r²SCAN+rVV10 against rev-vdW-DF2": {"on_each_member's_sign": {"agree": 2, "disagree": 0}, "on_each_pair's_order": {"agree": 0, "disagree": 0, "too_close_to_tell": 1}, "mean_difference": 0.0, "mean_absolute_difference_as_percent_of_the_mean_size": 0.0, "mean_absolute_difference_in_changes_between_members_as_percent_of_their_mean_size": null}, "optB88-vdW against rev-vdW-DF2": {"on_each_member's_sign": {"agree": 2, "disagree": 0}, "on_each_pair's_order": {"agree": 0, "disagree": 0, "too_close_to_tell": 1}, "mean_difference": 0.0, "mean_absolute_difference_as_percent_of_the_mean_size": 0.0, "mean_absolute_difference_in_changes_between_members_as_percent_of_their_mean_size": null}, "RPBE against rev-vdW-DF2": {"on_each_member's_sign": {"agree": 2, "disagree": 0}, "on_each_pair's_order": {"agree": 0, "disagree": 0, "too_close_to_tell": 1}, "mean_difference": 87.5, "mean_absolute_difference_as_percent_of_the_mean_size": 27.1, "mean_absolute_difference_in_changes_between_members_as_percent_of_their_mean_size": null}}}, {"quantity": "the lowest temperature at which the precursor by itself goes on depositing if its carbon can also become graphite with no barrier, in K", "methods_and_checks": ["Our own mean-field simulations of thermal ALD on one face of the film, every 25 °C from 50 to 650 °C, with rate constants from plane-wave DFT: rev-vdW-DF2's structures and vibrations, and each functional's single points. Doses are 10 Pa of the precursor for 2 s and 100 Pa of each co-reactant for 10 s. optB88-vdW is close kin to rev-vdW-DF2, and RPBE has no dispersion, which can give a molecule a false barrier to landing. The model has only the film's own surface and buries free carbon only where a quantity says so, so it can miss the decomposition that ends a real window. It assumes that by-products never return, so that an uphill cycle can run, that a dose of Si or B limits itself, and that just one layer of a compound film can react in a cycle, and mixes freely. It also assumes that H and a co-reactant's own species don't crowd the precursor's, though in DFT's layers they do. Many windows rest on that, so a note gives rev-vdW-DF2's value with shared crowding where it differs. Each cycle has its own list of steps, whose choice can change a carbon-bearing precursor's growth hundreds of times, and decide whether there is any. A full layer can jam, since a step's products need their whole size in it, which can give a false lack of growth. Growth can be very sensitive to those sizes: making one residue 7% smaller cut one cycle's a hundredfold, and giving fragments that differ only in H their own sizes, in place of one, moved some onsets by over 200 K, in several functionals alike. Growth counts as the film's where it's near its composition, the precursor doesn't go on depositing with its residues, and no one foreign solid stays favoured, with over one atom a nm² of its foreign elements on the face, through all the doses (in unlimited growth, the precursor's) of the last cycle, or of most of the last ones where they swing. One usually is after some dose, so a real film may be impure. Growth doesn't count as self-limited where a longer dose of the precursor, or of a co-reactant with Al or Zn, was found to raise the deposit steeply, to several layers. All four functionals put every checked deposition from a halide, a carbonyl or RuO4 too far uphill, by about half of its enthalpy's mean size, so a lack of growth, or etching, may be false even where they agree. This model missed our pass mark against published processes (70% of each outcome right, and temperatures within 50 K, better than guessing their median and 75% in order). So did an earlier version, whose cases guided its changes. It ran at its own doses, on flat faces, and is fitted to no case, but wasn't built blind to any. Growth counted, self-limited or not, at any temperature that the paper tried, unless one foreign solid stayed favoured. The figures are rev-vdW-DF2's. Its new cases are too few for a pass. Of 6 processes that grew the metal, it grew it in 3, but all of those are just old cases with one more dose. In 6 that grew an oxide or a nitride, it grew no metal, but nothing else either. For 7 precursors, its temperatures of decomposition were a mean 219 K from the published ones (42% of the absolute temperature; +162 K with its sign), or 120 K (23%; +40 K) if their carbon can become graphite, against 85 K for guessing their median. Many of the published ones are only upper bounds, and one is disputed. On the old cases, which are no test of the changes, it grew the metal in 19 of the 24 that did (RPBE in 4, and rev-vdW-DF2 in 2 if every adsorbate crowds every other), and wrongly in 3 of the 11 that didn't. It was off by 78 K (16%; +58 K) in 18 lowest reported temperatures of growth, against 47 K for guessing, and by 267 K (50%; +255 K) in 8 of decomposition, or 126 K (24%; +37 K) with graphite, against 86 K. Temperatures outside 50 to 650 °C count as those ends, and without graphite 9 of the 15 precursors didn't decompose below 650 °C. Most of the processes that grew the metal burn the ligands of Ru, Rh or Ir, and none confirms the model's growth from a chloride, or of a silicide or an aluminide. The model also missed our pass mark on published processes for Co, Cu, Ni, Pt, W and four nitrides, with no silicide or aluminide among them. They were listed beforehand, but the model was then changed after runs on closely related cycles, and a few weren't calculated. In rev-vdW-DF2 it grew the metal in 13 of 15 that did (7 if every adsorbate crowds every other, and 4 in RPBE), though two of those were only a Cu precursor's own decomposition. The count stayed at 13 until more of nitrogen's steps were added, which made it 14, but that came after these results had been seen, so the gain is no test. It grew the metal in just 2 of 12 more that had been set aside as poorer tests. It grew a conducting nitride in 2 of 10 that did, and only from 450 °C. Of 28 that gave an oxide, another nitride or nothing, it wrongly grew the conductor in 11 (4 with that crowding), and nothing in 14. With O₂ or O₃ as the only co-reactant, all 12 processes of Co, Cu, Ni and W really gave oxides, but it gave the metal in 7. It was off by a mean 122 K (23% of the absolute temperature; +89 K with its sign) in 11 lowest reported temperatures of growth, most of all on the nitrides, against 79 K for guessing their median. In 11 temperatures of decomposition, many only bounds and none on Cu or Ni, it was off by 264 K (51%; +264 K), or 135 K (26%; +84 K) with graphite, against 66 K. Those figures count as 650 °C the 2 that didn't grow below that, and the 7 that didn't decompose (1 with graphite)."], "members": [{"member": "Ir(111)", "note": "With shared crowding, 398 K. The precursor's carbon has no sink in the model's main runs, so any that stays shuts the face, and limits the growth by assumption. A lack of deposition by the precursor alone, or a window's upper end, is therefore no sign that it's stable. In the other limit, if its carbon can also become graphite with no barrier, which may be too easy, the precursor alone first goes on depositing at 175 °C in rev-vdW-DF2. Only bare C atoms and chains become graphite, so any other fragments can jam the face, and delay that by over 100 K.", "rev-vdW-DF2": 448.0, "r²SCAN+rVV10": 498.0, "optB88-vdW": 448.0, "RPBE": 473.0}, {"member": "IrSi(011)", "note": "Any metal from the precursor by itself grows at this compound face's rates, though it would soon cover the face, so such growth may be false. As the precursor lands, a ligand already lets go of much of its hold on the metal, so its binding includes that, and its first barriers aren't those of the whole molecule. Whether a search finds such a form is partly chance, and can make similar precursors' binding differ by over 2 eV. The precursor's carbon has no sink in the model's main runs, so any that stays shuts the face, and limits the growth by assumption. A lack of deposition by the precursor alone, or a window's upper end, is therefore no sign that it's stable. In the other limit, if its carbon can also become graphite with no barrier, which may be too easy, the precursor alone first goes on depositing at 225 °C in rev-vdW-DF2. Only bare C atoms and chains become graphite, so any other fragments can jam the face, and delay that by over 100 K.", "rev-vdW-DF2": 498.0, "r²SCAN+rVV10": 573.0, "optB88-vdW": 448.0, "RPBE": 448.0}], "agreement": {"margin": 25.0, "all methods but RPBE": {"on_each_member's_sign": {"agree": 2, "disagree": 0}, "on_each_pair's_order": {"agree": 0, "disagree": 0, "too_close_to_tell": 1}}, "all methods": {"on_each_member's_sign": {"agree": 2, "disagree": 0}, "on_each_pair's_order": {"agree": 0, "disagree": 0, "too_close_to_tell": 1}}, "r²SCAN+rVV10 against rev-vdW-DF2": {"on_each_member's_sign": {"agree": 2, "disagree": 0}, "on_each_pair's_order": {"agree": 1, "disagree": 0}, "mean_difference": 62.5, "mean_absolute_difference_as_percent_of_the_mean_size": 13.2, "mean_absolute_difference_in_changes_between_members_as_percent_of_their_mean_size": 50.0}, "optB88-vdW against rev-vdW-DF2": {"on_each_member's_sign": {"agree": 2, "disagree": 0}, "on_each_pair's_order": {"agree": 0, "disagree": 0, "too_close_to_tell": 1}, "mean_difference": -25.0, "mean_absolute_difference_as_percent_of_the_mean_size": 5.3, "mean_absolute_difference_in_changes_between_members_as_percent_of_their_mean_size": 100.0}, "RPBE against rev-vdW-DF2": {"on_each_member's_sign": {"agree": 2, "disagree": 0}, "on_each_pair's_order": {"agree": 0, "disagree": 0, "too_close_to_tell": 1}, "mean_difference": -12.5, "mean_absolute_difference_as_percent_of_the_mean_size": 7.9, "mean_absolute_difference_in_changes_between_members_as_percent_of_their_mean_size": 150.0}}}, {"quantity": "the width of the film's window of self-limited growth up to 400 °C, in K (25 for each temperature in it)", "methods_and_checks": ["Our own mean-field simulations of thermal ALD on one face of the film, every 25 °C from 50 to 650 °C, with rate constants from plane-wave DFT: rev-vdW-DF2's structures and vibrations, and each functional's single points. Doses are 10 Pa of the precursor for 2 s and 100 Pa of each co-reactant for 10 s. optB88-vdW is close kin to rev-vdW-DF2, and RPBE has no dispersion, which can give a molecule a false barrier to landing. The model has only the film's own surface and buries free carbon only where a quantity says so, so it can miss the decomposition that ends a real window. It assumes that by-products never return, so that an uphill cycle can run, that a dose of Si or B limits itself, and that just one layer of a compound film can react in a cycle, and mixes freely. It also assumes that H and a co-reactant's own species don't crowd the precursor's, though in DFT's layers they do. Many windows rest on that, so a note gives rev-vdW-DF2's value with shared crowding where it differs. Each cycle has its own list of steps, whose choice can change a carbon-bearing precursor's growth hundreds of times, and decide whether there is any. A full layer can jam, since a step's products need their whole size in it, which can give a false lack of growth. Growth can be very sensitive to those sizes: making one residue 7% smaller cut one cycle's a hundredfold, and giving fragments that differ only in H their own sizes, in place of one, moved some onsets by over 200 K, in several functionals alike. Growth counts as the film's where it's near its composition, the precursor doesn't go on depositing with its residues, and no one foreign solid stays favoured, with over one atom a nm² of its foreign elements on the face, through all the doses (in unlimited growth, the precursor's) of the last cycle, or of most of the last ones where they swing. One usually is after some dose, so a real film may be impure. Growth doesn't count as self-limited where a longer dose of the precursor, or of a co-reactant with Al or Zn, was found to raise the deposit steeply, to several layers. All four functionals put every checked deposition from a halide, a carbonyl or RuO4 too far uphill, by about half of its enthalpy's mean size, so a lack of growth, or etching, may be false even where they agree. This model missed our pass mark against published processes (70% of each outcome right, and temperatures within 50 K, better than guessing their median and 75% in order). So did an earlier version, whose cases guided its changes. It ran at its own doses, on flat faces, and is fitted to no case, but wasn't built blind to any. Growth counted, self-limited or not, at any temperature that the paper tried, unless one foreign solid stayed favoured. The figures are rev-vdW-DF2's. Its new cases are too few for a pass. Of 6 processes that grew the metal, it grew it in 3, but all of those are just old cases with one more dose. In 6 that grew an oxide or a nitride, it grew no metal, but nothing else either. For 7 precursors, its temperatures of decomposition were a mean 219 K from the published ones (42% of the absolute temperature; +162 K with its sign), or 120 K (23%; +40 K) if their carbon can become graphite, against 85 K for guessing their median. Many of the published ones are only upper bounds, and one is disputed. On the old cases, which are no test of the changes, it grew the metal in 19 of the 24 that did (RPBE in 4, and rev-vdW-DF2 in 2 if every adsorbate crowds every other), and wrongly in 3 of the 11 that didn't. It was off by 78 K (16%; +58 K) in 18 lowest reported temperatures of growth, against 47 K for guessing, and by 267 K (50%; +255 K) in 8 of decomposition, or 126 K (24%; +37 K) with graphite, against 86 K. Temperatures outside 50 to 650 °C count as those ends, and without graphite 9 of the 15 precursors didn't decompose below 650 °C. Most of the processes that grew the metal burn the ligands of Ru, Rh or Ir, and none confirms the model's growth from a chloride, or of a silicide or an aluminide. The model also missed our pass mark on published processes for Co, Cu, Ni, Pt, W and four nitrides, with no silicide or aluminide among them. They were listed beforehand, but the model was then changed after runs on closely related cycles, and a few weren't calculated. In rev-vdW-DF2 it grew the metal in 13 of 15 that did (7 if every adsorbate crowds every other, and 4 in RPBE), though two of those were only a Cu precursor's own decomposition. The count stayed at 13 until more of nitrogen's steps were added, which made it 14, but that came after these results had been seen, so the gain is no test. It grew the metal in just 2 of 12 more that had been set aside as poorer tests. It grew a conducting nitride in 2 of 10 that did, and only from 450 °C. Of 28 that gave an oxide, another nitride or nothing, it wrongly grew the conductor in 11 (4 with that crowding), and nothing in 14. With O₂ or O₃ as the only co-reactant, all 12 processes of Co, Cu, Ni and W really gave oxides, but it gave the metal in 7. It was off by a mean 122 K (23% of the absolute temperature; +89 K with its sign) in 11 lowest reported temperatures of growth, most of all on the nitrides, against 79 K for guessing their median. In 11 temperatures of decomposition, many only bounds and none on Cu or Ni, it was off by 264 K (51%; +264 K), or 135 K (26%; +84 K) with graphite, against 66 K. Those figures count as 650 °C the 2 that didn't grow below that, and the 7 that didn't decompose (1 with graphite)."], "members": [{"member": "Ir(111)", "note": "The precursor's carbon has no sink in the model's main runs, so any that stays shuts the face, and limits the growth by assumption. A lack of deposition by the precursor alone, or a window's upper end, is therefore no sign that it's stable. In the other limit, if its carbon can also become graphite with no barrier, which may be too easy, the precursor alone first goes on depositing at 175 °C in rev-vdW-DF2. Only bare C atoms and chains become graphite, so any other fragments can jam the face, and delay that by over 100 K. Growth counts as self-limited at 650 °C in RPBE, though it's unlimited at a lower temperature. Only thresholds tell the two apart, so it may still rise in step with the dose.", "rev-vdW-DF2": 0.0, "r²SCAN+rVV10": 0.0, "optB88-vdW": 0.0, "RPBE": 0.0}, {"member": "IrSi(011)", "note": "At 550 to 575 °C in RPBE the deposit's ratio of Si to Ir is over an eighth off 1, so some or all of it is another silicide or the metal, though it counts as IrSi. Any metal from the precursor by itself grows at this compound face's rates, though it would soon cover the face, so such growth may be false. As the precursor lands, a ligand already lets go of much of its hold on the metal, so its binding includes that, and its first barriers aren't those of the whole molecule. Whether a search finds such a form is partly chance, and can make similar precursors' binding differ by over 2 eV. The precursor's carbon has no sink in the model's main runs, so any that stays shuts the face, and limits the growth by assumption. A lack of deposition by the precursor alone, or a window's upper end, is therefore no sign that it's stable. In the other limit, if its carbon can also become graphite with no barrier, which may be too easy, the precursor alone first goes on depositing at 225 °C in rev-vdW-DF2. Only bare C atoms and chains become graphite, so any other fragments can jam the face, and delay that by over 100 K.", "rev-vdW-DF2": 0.0, "r²SCAN+rVV10": 0.0, "optB88-vdW": 0.0, "RPBE": 0.0}], "agreement": {"margin": 25.0, "all methods but RPBE": {"on_each_member's_sign": {"agree": 0, "disagree": 0, "too_close_to_tell": 2}, "on_each_pair's_order": {"agree": 0, "disagree": 0, "too_close_to_tell": 1}}, "all methods": {"on_each_member's_sign": {"agree": 0, "disagree": 0, "too_close_to_tell": 2}, "on_each_pair's_order": {"agree": 0, "disagree": 0, "too_close_to_tell": 1}}, "r²SCAN+rVV10 against rev-vdW-DF2": {"on_each_member's_sign": {"agree": 0, "disagree": 0, "too_close_to_tell": 2}, "on_each_pair's_order": {"agree": 0, "disagree": 0, "too_close_to_tell": 1}, "mean_difference": 0.0, "mean_absolute_difference_as_percent_of_the_mean_size": null, "mean_absolute_difference_in_changes_between_members_as_percent_of_their_mean_size": null}, "optB88-vdW against rev-vdW-DF2": {"on_each_member's_sign": {"agree": 0, "disagree": 0, "too_close_to_tell": 2}, "on_each_pair's_order": {"agree": 0, "disagree": 0, "too_close_to_tell": 1}, "mean_difference": 0.0, "mean_absolute_difference_as_percent_of_the_mean_size": null, "mean_absolute_difference_in_changes_between_members_as_percent_of_their_mean_size": null}, "RPBE against rev-vdW-DF2": {"on_each_member's_sign": {"agree": 0, "disagree": 0, "too_close_to_tell": 2}, "on_each_pair's_order": {"agree": 0, "disagree": 0, "too_close_to_tell": 1}, "mean_difference": 0.0, "mean_absolute_difference_as_percent_of_the_mean_size": null, "mean_absolute_difference_in_changes_between_members_as_percent_of_their_mean_size": null}}}]}